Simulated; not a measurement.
{"what": "One Ar atom of 50 eV hits Si₀.₅Ge₀.₅(100)-(2×1), with one Cl on each dimer atom, along the normal, as an ion from a plasma would", "aimed_at": "a point 0.1 Å from the highest atom, which is Cl", "series": "Other records change one of the energy, the projectile, the angle, the aim and the surface.", "method": "Born–Oppenheimer dynamics on r²SCAN forces from plane-wave PAW DFT in VASP, at a cutoff of 400 eV, with the PAW files Si_GW, Ge_d, H_GW, Cl_h and Ar_GW, the Γ point, Gaussian smearing of 0.08 eV and no dipole correction. Our script moved the atoms by velocity Verlet, with a varying time step. The slab was relaxed in r²SCAN, to forces of 0.04 eV/Å, and starts at rest, with no thermal or zero-point motion. The Ar arrives as a neutral atom with 50 eV far from the surface, and stands for an ion that has been neutralised on its way in. The atoms at the slab's back are on weak springs, with friction and a mass of at least 16 daltons, so that they take up the shock as a deep solid would. Atoms over 6.3 Å to the side of the first contact have a weaker friction, which takes up what would have spread sideways, unless the projectile has touched them or they're off their sites. Spin-polarised states are tried as atoms come loose. They're also tried every 70 steps while a bond is broken. From 597 fs on, up to 32 more trials come every four steps while a recoil of B, C, N, O, S, Se, Mo or W that has been torn from its bonds has no moment, or has come back with a high spin (when a lower one is tried), and up to 20 of them every ten steps while a bond is broken and there's no spin. A torn recoil counts as loose. If a trial's state is lower, and the atom or group that gains the moment is loose, that gets the difference back as motion, having been pulled back by too high a state. Otherwise the difference is lost. Whatever comes clear of the slab is taken out of the cell, and its energy is corrected for the rest of its way by calculating it and the slab apart. The run ends 60 fs after the last atom had 1 eV or was on its way out, or at a limit of time or steps. It goes on for up to 510 fs after the hardest collision while a halogen, or a projectile heavier than He, is driven in and most of the energy is potential, since it may then rebound. This one was calm at 633 fs, but was continued since something seemed to be on its way out. If a bond has changed, an atom other than H is over 2 Å from its place, or the slab has gained or lost an atom, it's then relaxed with its back held, which is a sudden quench.", "surface": "The slab was cut from the bulk crystal, with 7 atomic layers and an H-capped back. The lowest 2 layers and their H are held. The alloy is one random arrangement, with each layer half Ge and every dimer Si–Ge, whereas Ge gathers at a real face. For this impact it was repeated sideways, to 2 times the area. The cell is Ge₅₆Si₅₆Cl₁₆H₃₂, over 245 Å², and 11.2 Å thick. Here only 64 atoms count as its back, and the rest are free.", "known_errors": "This is one trajectory, and no yield or mean. The first collision changes smoothly with the aim and the energy, but what leaves and what damage stays can change wholly with a shift of a few tenths of an Å, as a real surface's vibrations would bring. The surface is undamaged, where one under a plasma is soon disordered. The electrons stay in their ground state, so an ion's neutralisation energy and any heating of the electrons are left out. The usual cells' sizes and frictions were tested with the learned potential NEP89 and a ZBL repulsion, on 780 impacts of Ar at 25 to 75 eV on 13 surfaces, against cells of about 800 to 1,500 atoms, which for the amorphous ones were wider but no deeper. The projectile's fate was the same in 97%, and the energy that it kept differed by a mean 0.4% of the impact's. Where either cell lost an atom off its top, both lost as many in about 70%. The counts of broken bonds differed by 28% of their mean. This sort of impact hasn't been checked against measurements.", "doubts": ["Some of these results are doubtful; see the notes after them."], "depths": "Depths count down from the host's top, which is the highest atom of its own elements in the slab at rest, outside any loose molecule, and are negative above that. Bonds are judged by distance.", "first_atoms_near_the_line_of_flight_in_r²SCAN": [{"atom": "Cl", "depth_Å": -2.04, "off_the_line_by_Å": 0.1, "bonded_to": "1 Ge", "its_shortest_bond_Å": 2.17, "Bader_charge_e": -0.52}, {"atom": "Ge", "depth_Å": 0.01, "off_the_line_by_Å": 0.75, "bonded_to": "2 Ge, 1 Si and 1 Cl", "its_shortest_bond_Å": 2.17, "Bader_charge_e": 0.43}, {"atom": "Ge", "depth_Å": 1.28, "off_the_line_by_Å": 1.86, "bonded_to": "1 Ge and 3 Si", "its_shortest_bond_Å": 2.39, "Bader_charge_e": -0.3}, {"atom": "Si", "depth_Å": 3.93, "off_the_line_by_Å": 2.0, "bonded_to": "3 Ge and 1 Si", "its_shortest_bond_Å": 2.37, "Bader_charge_e": 0.27}], "outcome_in_r²SCAN": "The Ar is reflected, and keeps 1.42 eV (2.8% of its energy). Nothing else leaves within 702 fs. The impact reaches the slab's back, so the slab wasn't relaxed.", "the_trajectory_in_r²SCAN": {"fs": 702, "steps": 278, "the_projectile's_greatest_depth_Å": -2.94, "its_closest_approaches_Å": {"Cl": 1.33, "Ge": 3.13}, "falls_to_a_lower_electronic_state": ["0.17 eV at 92 fs", "0.03 eV at 507 fs"], "what_came_clear": [{"what": "Ar", "through": "the top", "clear_after_fs": 162, "kinetic_energy_far_away_eV": 1.42, "degrees_from_the_normal": 43, "turned_by_degrees": 137, "cost_of_the_rest_of_its_way_when_taken_out_eV": 0.02}], "greatest_kinetic_energy_of_one_of_the_slab's_atoms_eV": {"Si": {"in_the_trajectory": 8.75, "from_a_head-on_collision_of_two_free_atoms": 48.48}, "Ge": {"in_the_trajectory": 27.54, "from_a_head-on_collision_of_two_free_atoms": 45.79}, "Cl": {"in_the_trajectory": 27.55, "from_a_head-on_collision_of_two_free_atoms": 49.82}}, "where_the_energy_is_at_the_end_eV": {"the_motion_of_all_that_left": 1.42, "the_motion_of_all_that_stayed": 6.98, "potential_energy": 18.5, "taken_up_by_friction": 23.11, "lost_in_changes_of_electronic_state": 0.2, "lost_by_the_total's_error": -0.21}, "some_steps": {"columns": ["fs", "the projectile's depth, Å", "its kinetic energy, eV", "its nearest atom, Å", "the slab's kinetic energy, eV", "the potential energy, eV"], "rows": [[0.8, -5.71, 50.01, "Cl 3.67", 0.0, -0.01], [5.0, -5.06, 49.93, "Cl 3.02", 0.0, 0.07], [9.2, -4.41, 48.93, "Cl 2.38", 0.01, 1.06], [13.5, -3.76, 42.19, "Cl 1.76", 0.3, 7.47], [18.8, -3.14, 12.84, "Cl 1.33", 10.83, 26.58], [20.0, -3.06, 6.58, "Cl 1.36", 17.96, 25.56], [46.7, -3.24, 1.43, "Cl 3.43", 43.27, 5.36], [71.0, -3.69, 1.42, "Cl 3.48", 30.17, 18.42], [94.2, -4.13, 1.42, "Cl 3.46", 30.0, 18.43], [117.7, -4.58, 1.42, "Cl 3.59", 19.55, 28.58], [141.0, -5.03, 1.43, "Cl 3.82", 16.62, 30.14], [183.0, null, null, null, 10.34, 33.64], [687.0, null, null, null, 6.97, 18.78]]}}, "the_hardest_collision": {"about": "The step with the greatest force on the projectile, before anything had left. Its potential energy counts from the slab at rest and the projectile far away, and is a single point in each method on r²SCAN's structures. ", "fs": 18.8, "depth_Å": -3.14, "nearest_atom": "Cl", "distance_Å": 1.33, "r²SCAN_force_eV_per_Å": 81.0, "the_projectile's_kinetic_energy_eV": 12.84, "potential_energy_eV": {"r²SCAN": 26.58, "r²SCAN+rVV10": 26.45, "PBEsol": 25.52, "RPBE": 26.66}, "the_methods'_spread": "1.14 eV, which is 2% of the impact's energy"}, "starting_structure": {"about": "36 atoms at and beneath the first contact, relaxed in r²SCAN. All places are in Cartesian Å, with x and y from the aim, and z from the host's top. The line of flight crosses x = y = 0 at z = 2.03.", "cell": [[11.067, 11.067, 0.0], [-11.067, 11.067, 0.0], [0.0, 0.0, 25.2]], "r²SCAN_gap_on_these_k-points_eV": 1.31, "atoms": ["Cl -0.10 -0.03 2.04", "Cl 5.42 -0.19 2.00", "Cl -5.65 -0.19 2.00", "Cl -0.11 5.44 1.97", "Cl -0.11 -5.63 1.97", "Cl 2.65 2.66 1.93", "Cl -2.87 -2.94 1.90", "Cl -2.81 2.75 1.90", "Cl 2.68 -2.81 1.85", "Si 2.19 3.16 0.00", "Ge -0.61 0.45 -0.01", "Si -2.33 2.22 -0.02", "Si -3.35 -2.43 -0.02", "Ge -5.10 -0.70 -0.04", "Ge 5.97 -0.70 -0.04", "Ge 0.45 4.90 -0.06", "Si 3.18 -3.34 -0.07", "Ge -1.53 -1.46 -1.21", "Ge -4.15 1.22 -1.21", "Ge 3.99 4.09 -1.22", "Si 1.41 -4.32 -1.25", "Ge 1.29 1.35 -1.28", "Si -1.40 3.97 -1.30", "Si -4.26 -4.18 -1.30", "Si 4.13 -1.58 -1.32", "Ge -0.03 -2.89 -2.53", "Si 2.73 -0.11 -2.58", "Si -0.09 2.66 -2.77", "Ge -2.83 -0.10 -2.78", "Si 1.35 -1.48 -3.93", "Ge -1.46 -4.28 -3.99", "Si 4.07 1.25 -4.02", "Si -1.43 1.29 -4.08", "Ge 1.29 4.02 -4.16", "Ge -4.25 -1.50 -4.16", "Ge -0.04 -0.13 -5.36"]}, "notes_on_the_results": {"doubts": ["The run reached its limit of time at 702 fs, so more might yet have happened."]}, "run_times": ["r²SCAN relaxation in VASP (160 atoms): 1,441 s on 32 vCPUs (AMD EPYC).", "single points of a free atom or molecule in VASP, in several spin states (r²SCAN) (1 atoms): 32 s on 16 vCPUs (AMD EPYC).", "a leg of a r²SCAN trajectory in VASP, 13 runs (161 atoms): 3,844 to 10,984 s each on 32 vCPUs (AMD EPYC, Intel Xeon).", "single points in VASP (r²SCAN, r²SCAN+rVV10, PBEsol, RPBE), 2 runs (160 to 161 atoms): 435 to 689 s each on 32 vCPUs (AMD EPYC, Intel Xeon).", "single points of a free atom or molecule in VASP, in several spin states (r²SCAN, r²SCAN+rVV10, PBEsol, RPBE) (1 atoms): 54 s on 16 vCPUs (AMD EPYC).", "r²SCAN single point in VASP, with Bader's charges by critic2 (160 atoms): 455 s on 32 vCPUs (AMD EPYC)."]}